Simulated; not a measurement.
{"formula": "La3YNi4", "space_group": "Pmm2", "property": "plasma frequency and Fermi velocity", "method": {"name": "r²SCAN", "program": "The DFT code and BoltzTraP2 26.3.1", "known_error": "In our tests on 28 metals, its plasma frequencies missed the measured ones by 13% in the median and were mostly too high, most of all in the magnets Fe and FeSn, at 1.7 and 2.6 times the measured."}, "notes": ["BoltzTraP2 interpolated the bands from 1365 irreducible k-points. The sums over the Fermi surface are at 300 K, without spin–orbit coupling. The plasma frequency is Drude's, unscreened. All electrons are taken to have one mean free path λ, which isn't calculated. Correlations that make electrons heavier are left out."], "structure": {"cell": {"a": 3.802, "b": 4.335, "c": 10.688}, "sites": [["La", "1a", 0, 0, 0], ["La", "1b", 0, 0.5, 0.2759], ["La", "1c", 0.5, 0, 0.5206], ["Y", "1d", 0.5, 0.5, 0.7842], ["Ni", "1a", 0, 0, 0.7254], ["Ni", "1b", 0, 0.5, 0.5859], ["Ni", "1c", 0.5, 0, 0.2136], ["Ni", "1d", 0.5, 0.5, 0.0666]], "relaxed_in": "r²SCAN", "starting_structure": "a guess, made by putting other elements into another crystal's structure, and relaxing or resizing it with learned potentials"}, "values": {"plasma_frequency_eV": 3.62, "rms_fermi_velocity_1e5_m_per_s": 3.87, "resistivity_times_mean_free_path_1e-16_ohm_m2": 15.5, "lowest_plasma_frequency_eV": 2.41, "highest_plasma_frequency_eV": 4.2, "resistivity_times_mean_free_path_along_best_axis_1e-16_ohm_m2": 11.7, "resistivity_times_mean_free_path_along_worst_axis_1e-16_ohm_m2": 28.5}, "ground_state": {"method": "r²SCAN", "program": "dft", "energy_above_hull_meV_per_atom": 8, "magnetic_order": "none"}, "notes_on_the_results": {"notes": ["The plasma frequency is 4.20 eV along b, 3.98 along a and 2.41 along c, with a root mean square of 3.62. On their own k-mesh, these sums have 0.74 states per eV and atom at the Fermi level.", "The resistivity times λ is 11.7 × 10⁻¹⁶ Ω m² along b, 13.7 along a and 28.5 along c, with a harmonic mean of 15.5."]}, "run_times": {"this_property": ["r²SCAN single point with band energies (8 atoms, 270 k-points, bands at 90 k-points): 43 s on 4 vCPUs (AMD EPYC).", "r²SCAN single point with band energies, 7 runs (8 atoms, 270 k-points): from 17 s (bands at 210 k-points) to 30 s (bands at 682 k-points) on 16 vCPUs (AMD EPYC), summing to 2.9 min.", "BoltzTraP2, band interpolation and Boltzmann transport, 4 runs (8 atoms, 6 bands): from 5 s (90 irreducible k-points) to 16 s (1,365 irreducible k-points) on 4 vCPUs (AMD EPYC), summing to 32 s.", "Together these used 51 vCPU-minutes."]}}